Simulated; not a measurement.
{"material": "Pm-3m FeCo(110) on C2/m Y₂Si₂O₇(110)", "family": "metals on semiconductors and insulators", "design": {"substrate": "Y2Si2O7", "film": "FeCo", "fit": 1}, "method": "One abrupt interface between two stoichiometric slabs in vacuum, at 0 K, with the film strained to the substrate. Indices are on the axes of each space group's standard setting. Each crystal was relaxed beforehand in r²SCAN+rVV10 in VASP. The learned potential PET-MAD ranked its faces and endings, and with D3 chose the arrangement, and but for magnetic metals and some other magnets set the film's thinning and inner displacements and each slab's far face, which DFT holds as they are. r²SCAN+rVV10 in our DFT code (PAW, 480 eV, dipole correction) relaxed up to 6 Å on each side of the interface, and the same atoms of each slab alone, for up to three pairs of endings. The values are those of the pair with the highest work of separation less the cost of its two cuts, which is the potential's less what the bare slabs gain in DFT. Band edges are those of the unstrained bulk crystals in HSE06, plus any spin–orbit shift from r²SCAN in VASP, lined up by the atoms' potentials in each slab's middle, and followed to the interface along any field there.", "check_against_measurements": {"summary": "The barriers were compared with published measurements on 249 pairs, whatever face was measured and with a pair's two barriers related by its measured gap, and were 0.45 eV off for electrons and 0.53 for holes (root mean square), with the largest misses on wide gaps. Their differences between two substrates under one metal beat predicting none, though for electrons only narrowly without the gaps of over 5 eV, but those between two metals on one substrate didn't: they were 0.44 eV off against 0.38, though 70% of those measured at 0.2 eV or more had the right sign. The works were compared with those of 62 pairs, mostly from liquid drops on ceramics or glass and then raised by 28% (the median by which the solid metals' calculated surface energies exceed their liquids' measured surface tensions), and were 0.76 J/m² too high on average, most of all on nitrides, SiC and diamond, and their differences were worse than predicting none (1.04 against 0.54 J/m²). The dipole is unchecked. Where two metals' barriers were calculated to differ by 0.65 eV or more, the measured difference was typically a third of that, so a ranking of metals is the calculation's, and may not hold in real contacts. The 25 electron barriers that were calculated at 0.6 eV or less, with 1.5 eV or more for holes, were 0.5 eV too low on average. About a fifth of the library was added after this comparison: most of its magnets, ordered alloys and semimetals, every crystal of over 24 atoms, and those with Pr, Nd or a noble gas. Eleven electron barriers with those metals, seven of them Cr's, were then 0.77 eV off, or 0.43 without Cr on BN, which was 2.2 eV too low. Three more were stopped unfinished.", "properties": {"electron barrier": {"bar": "missed, with an error in a change of substrate of 0.63 eV, against a bar of 0.40 and 1.31 for predicting no change", "least_change_taken_as_resolved": "0.65 eV"}, "hole barrier": {"bar": "missed, with an error in a change of substrate of 0.80 eV, against a bar of 0.40 and 1.71 for predicting no change", "least_change_taken_as_resolved": "0.8 eV"}}, "failed": {"a barrier's change between two metals on one substrate": "an error of 0.44 eV, against a bar of 0.40 and 0.38 for predicting no change", "work of separation": "an error in a change of 1.04 J/m², against a bar of 0.45 and 0.54 for predicting no change"}}, "known_limit": "Against measurements of liquid metals on crystals with a gap, this method's works of separation did worse than predicting no change. They are those of ideal, clean faces, and can be many times the measured ones, above all on diamond, SiC and nitrides.", "warnings": ["Nothing tests how far the two crystals would react in time, or whether this interface could be grown. Other faces, endings or oxygen contents can give very different values."], "substrate": {"formula": "Y2Si2O7", "space_group": "C2/m", "lattice_lengths_A": [6.876, 8.965, 4.718], "face": "(110)", "cells_in_the_ending": 1, "outer_planes_before_relaxing": "O₂, Y at 0.4 Å, Si at 0.9 Å, O at 1.6 Å", "on_the_relaxed_bare_face": "each element's outermost atom lies at a depth of 0.0 Å for O, 0.6 Å for Y and 0.9 Å for Si", "hse06_gap_eV": 6.62, "r2scan_rvv10_gap_without_spin_orbit_coupling_eV": 5.37, "spin_orbit_coupling_included": true, "bare_ionisation_energy_eV": 7.84, "bare_electron_affinity_eV": 1.22}, "film": {"formula": "FeCo", "space_group": "Pm-3m", "lattice_lengths_A": [2.828, 2.828, 2.828], "face": "(110)", "cells_in_the_ending": 1, "outer_planes_before_relaxing": "FeCo, FeCo at 2.0 Å", "on_the_relaxed_bare_face": "each element's outermost atom lies at a depth of 0.0 Å for Fe and 0.1 Å for Co", "note": "The lattice lengths are the unstrained crystal's, and the bare levels the strained film's.", "bare_work_function_eV": 5.15}, "fit": "5 cells of FeCo(110) on 2 of Y₂Si₂O₇(110), with [1-11] along [001], in 52.9 Å² and 148 atoms; the film is strained by −2.4% and −4.1% in the plane and +3.6% along its normal", "values": {"electron_barrier_eV": 2.31, "hole_barrier_eV": 4.3, "work_of_separation_J_per_m2": 1.13, "shortest_distance_across_A": 2.02, "interface_dipole_eV": 1.61}, "standard_errors": {}, "definitions": {"electron_barrier_eV": "The substrate's conduction edge less the Fermi level.", "hole_barrier_eV": "The Fermi level less the substrate's valence edge.", "work_of_separation_J_per_m2": "The energy to part the interface into two relaxed slabs, with the film still strained.", "shortest_distance_across_A": "The shortest distance between an atom of the substrate and one of the film.", "interface_dipole_eV": "How far joining raises the film's levels against the substrate's, from where a common vacuum level puts them."}, "search": ["the learned potential PET-MAD, with D3's dispersion, relaxed 32 placings, and has a work of separation of 1.26 J/m² for this one", "Y₂Si₂O₇ ends, before relaxing and in one cell of its face, in O₂, Y at 0.4 Å, Si at 0.9 Å, O at 1.6 Å", "FeCo ends, before relaxing and in one cell of its face, in FeCo, FeCo at 2.0 Å", "the potential has no spin, and was given Cr in place of Fe and Ni in place of Co", "in the search, ferromagnetic FeCo kept its bulk's structure throughout"], "other_endings": [], "bonding": "shortest distance across 2.02 Å (Fe–O, the film's atom first); contacts within 1.17 times their covalent radii and 0.7 Å of both atoms' shortest: Fe–O 3.8 per nm² at 2.02–2.07 Å, Co–Y 3.8 per nm² at 2.97–3.02 Å, Fe–Y 3.8 per nm² at 3.03–3.06 Å", "structure": {"cell_A": [[4.718, 0.0, 0.0], [-1.398, 11.211, 0.0], [0.0, 0.0, 46.08]], "symbols": "O O Y Si O O O Si Y O O O O Y Si O O O Si Y O O O O Y Si O O O Si Y O O O O Y Si O O O Si Y O O O O Y Si O O O Si Y O O O O Y Si O O O Si Y O O O O Y Si O O O Si Y O O O O Y Si O O O Si Y O O Fe Co Fe Co Fe Co Fe Co Fe Co Fe Co Fe Co Fe Co Fe Co Fe Co Fe Co Fe Co Fe Co Fe Co Fe Co Fe Co Fe Co Fe Co Fe Co Fe Co Fe Co Fe Co Fe Co Fe Co Fe Co Fe Co Fe Co Fe Co Fe Co Fe Co", "substrate_atoms": 88, "positions_from_the_learned_potential_A": [[2.84, 0.4, 6.86], [4.33, 2.73, 6.6], [1.14, 4.12, 7.21], [3.5, 1.7, 7.54], [2.37, 2.68, 8.27], [4.45, 1.18, 8.8], [0.44, 4.53, 9.21], [0.26, 0.11, 9.92], [1.89, 3.09, 10.41], [3.04, 5.03, 10.71], [1.18, 1.02, 10.92], [3.34, 2.36, 12.06], [0.75, 4.02, 12.09], [2.62, 0.29, 12.49], [4.26, 3.36, 12.97], [3.34, 4.51, 13.67], [0.26, 2.48, 14.14], [1.9, 0.45, 14.61], [0.98, 1.6, 15.31], [2.62, 4.67, 15.79], [4.49, 0.94, 16.19], [1.9, 2.6, 16.22], [4.04, 3.93, 17.45], [1.45, 5.58, 17.48], [3.32, 1.85, 17.88], [0.25, 4.93, 18.35], [0.02, 0.46, 19.06], [0.96, 4.04, 19.52], [2.6, 2.02, 19.99], [1.68, 3.16, 20.7], [4.02, 0.63, 21.17], [0.48, 2.51, 21.57], [2.6, 4.16, 21.6], [0.04, 5.5, 22.81], [2.89, 1.48, 22.96], [4.03, 3.43, 23.22], [1.63, 0.85, 23.76], [0.77, 2.06, 24.44], [1.48, 5.53, 24.99], [3.48, 3.86, 25.35], [2.43, 4.83, 26.13], [0.01, 2.43, 26.49], [1.54, 3.86, 27.07], [3.9, 0.42, 26.86], [2.14, 6.01, 6.86], [3.63, 8.33, 6.6], [0.44, 9.73, 7.21], [2.8, 7.31, 7.54], [1.67, 8.29, 8.27], [3.75, 6.79, 8.8], [-0.26, 10.13, 9.21], [-0.44, 5.72, 9.92], [1.19, 8.7, 10.41], [2.34, 10.64, 10.71], [0.48, 6.63, 10.92], [2.64, 7.97, 12.06], [0.05, 9.62, 12.09], [1.92, 5.89, 12.49], [3.57, 8.97, 12.97], [2.64, 10.11, 13.67], [-0.44, 8.09, 14.14], [1.2, 6.06, 14.61], [0.28, 7.2, 15.31], [1.92, 10.28, 15.79], [3.79, 6.55, 16.19], [1.2, 8.2, 16.22], [3.34, 9.53, 17.45], [0.75, 11.19, 17.48], [2.62, 7.45, 17.88], [-0.45, 10.53, 18.35], [-0.68, 6.07, 19.06], [0.26, 9.65, 19.52], [1.9, 7.62, 19.99], [0.98, 8.77, 20.7], [3.32, 6.24, 21.17], [-0.22, 8.11, 21.57], [1.9, 9.77, 21.6], [-0.68, 11.11, 22.8], [2.19, 7.1, 22.96], [3.33, 9.04, 23.25], [0.94, 6.47, 23.77], [0.04, 7.66, 24.45], [0.75, 11.05, 24.95], [2.71, 9.36, 25.4], [1.7, 10.43, 26.13], [-0.72, 7.94, 26.51], [0.77, 9.58, 27.18], [3.18, 5.98, 26.99], [3.25, 9.32, 39.48], [3.9, 0.35, 39.48], [1.69, 10.44, 37.41], [-0.67, 10.44, 37.41], [3.25, 9.32, 35.34], [3.9, 0.35, 35.34], [1.69, 10.44, 33.26], [-0.67, 10.44, 33.26], [3.25, 9.32, 31.19], [3.9, 0.35, 31.19], [1.69, 10.44, 29.12], [-0.67, 10.44, 29.12], [1.54, 0.35, 39.48], [0.79, 2.6, 39.48], [-0.02, 1.48, 37.41], [2.34, 1.48, 37.41], [1.54, 0.35, 35.34], [0.79, 2.6, 35.34], [-0.02, 1.48, 33.26], [2.34, 1.48, 33.26], [1.54, 0.35, 31.19], [0.79, 2.6, 31.19], [-0.02, 1.48, 29.12], [2.34, 1.48, 29.12], [0.03, 4.84, 39.48], [-0.72, 7.08, 39.48], [3.2, 5.96, 37.41], [0.84, 5.96, 37.41], [0.03, 4.84, 35.34], [-0.72, 7.08, 35.34], [3.2, 5.96, 33.26], [0.84, 5.96, 33.26], [0.03, 4.84, 31.19], [-0.72, 7.08, 31.19], [3.2, 5.96, 29.12], [0.84, 5.96, 29.12], [3.14, 2.6, 39.48], [2.39, 4.84, 39.48], [1.59, 3.72, 37.41], [3.95, 3.72, 37.41], [3.14, 2.6, 35.34], [2.39, 4.84, 35.34], [1.59, 3.72, 33.26], [3.95, 3.72, 33.26], [3.14, 2.6, 31.19], [2.39, 4.84, 31.19], [1.59, 3.72, 29.12], [3.95, 3.72, 29.12], [1.64, 7.08, 39.48], [0.89, 9.32, 39.48], [0.09, 8.2, 37.41], [2.45, 8.2, 37.41], [1.64, 7.08, 35.34], [0.89, 9.32, 35.34], [0.09, 8.2, 33.26], [2.45, 8.2, 33.26], [1.64, 7.08, 31.19], [0.89, 9.32, 31.19], [0.09, 8.2, 29.12], [2.45, 8.2, 29.12]], "relaxed_positions_A": [[2.84, 0.4, 6.86], [4.33, 2.73, 6.6], [1.14, 4.12, 7.21], [3.5, 1.7, 7.54], [2.37, 2.68, 8.27], [4.45, 1.18, 8.8], [0.44, 4.53, 9.21], [0.26, 0.11, 9.92], [1.89, 3.09, 10.41], [3.04, 5.03, 10.71], [1.18, 1.02, 10.92], [3.34, 2.36, 12.06], [0.75, 4.02, 12.09], [2.62, 0.29, 12.49], [4.26, 3.36, 12.97], [3.34, 4.51, 13.67], [0.26, 2.48, 14.14], [1.9, 0.45, 14.61], [0.98, 1.6, 15.31], [2.62, 4.67, 15.79], [4.49, 0.94, 16.19], [1.9, 2.6, 16.22], [4.04, 3.93, 17.45], [1.45, 5.58, 17.48], [3.32, 1.85, 17.88], [0.25, 4.93, 18.35], [0.02, 0.46, 19.06], [0.96, 4.04, 19.52], [2.6, 2.02, 19.99], [1.68, 3.16, 20.7], [4.02, 0.63, 21.17], [0.48, 2.51, 21.57], [2.6, 4.16, 21.6], [0.04, 5.52, 22.82], [2.92, 1.46, 22.97], [4.06, 3.41, 23.23], [1.63, 0.8, 23.7], [0.81, 1.99, 24.45], [1.6, 5.48, 24.91], [3.62, 3.82, 25.34], [2.55, 4.81, 26.06], [0.07, 2.37, 26.52], [1.67, 3.85, 27.02], [3.6, 0.6, 26.54], [2.14, 6.01, 6.86], [3.63, 8.33, 6.6], [0.44, 9.73, 7.21], [2.8, 7.31, 7.54], [1.67, 8.29, 8.27], [3.75, 6.79, 8.8], [-0.26, 10.13, 9.21], [-0.44, 5.72, 9.92], [1.19, 8.7, 10.41], [2.34, 10.64, 10.71], [0.48, 6.63, 10.92], [2.64, 7.97, 12.06], [0.05, 9.62, 12.09], [1.92, 5.89, 12.49], [3.57, 8.97, 12.97], [2.64, 10.11, 13.67], [-0.44, 8.09, 14.14], [1.2, 6.06, 14.61], [0.28, 7.2, 15.31], [1.92, 10.28, 15.79], [3.79, 6.55, 16.19], [1.2, 8.2, 16.22], [3.34, 9.53, 17.45], [0.75, 11.19, 17.48], [2.62, 7.45, 17.88], [-0.45, 10.53, 18.35], [-0.68, 6.07, 19.06], [0.26, 9.65, 19.52], [1.9, 7.62, 19.99], [0.98, 8.77, 20.7], [3.32, 6.24, 21.17], [-0.22, 8.11, 21.57], [1.9, 9.77, 21.6], [-0.68, 11.13, 22.67], [2.18, 7.15, 22.94], [3.38, 9.05, 23.27], [0.96, 6.47, 23.78], [0.05, 7.62, 24.52], [0.62, 10.78, 24.73], [2.69, 9.36, 25.42], [1.59, 10.44, 26.01], [-0.72, 8.03, 26.6], [0.74, 9.65, 27.16], [3.34, 5.94, 26.9], [3.7, 8.97, 39.43], [4.35, -0.0, 39.43], [2.14, 10.09, 37.36], [-0.22, 10.09, 37.36], [3.7, 8.97, 35.29], [4.35, -0.0, 35.29], [2.15, 10.09, 33.27], [-0.21, 10.09, 33.26], [3.71, 8.98, 31.24], [4.34, -0.02, 31.23], [2.15, 10.06, 29.08], [-0.22, 10.11, 29.18], [1.99, -0.0, 39.43], [1.24, 2.24, 39.43], [0.43, 1.12, 37.36], [2.79, 1.12, 37.36], [1.99, -0.0, 35.29], [1.24, 2.24, 35.29], [0.43, 1.12, 33.25], [2.79, 1.12, 33.26], [1.99, -0.01, 31.2], [1.24, 2.25, 31.24], [0.41, 1.12, 29.3], [2.76, 1.14, 29.26], [0.48, 4.48, 39.43], [-0.27, 6.72, 39.43], [3.65, 5.6, 37.36], [1.29, 5.6, 37.36], [0.48, 4.48, 35.29], [-0.27, 6.72, 35.29], [3.65, 5.59, 33.26], [1.29, 5.6, 33.27], [0.48, 4.48, 31.21], [-0.26, 6.71, 31.25], [3.67, 5.64, 28.92], [1.28, 5.64, 29.32], [3.59, 2.24, 39.43], [2.84, 4.48, 39.43], [2.04, 3.36, 37.36], [4.4, 3.36, 37.36], [3.59, 2.24, 35.29], [2.84, 4.48, 35.29], [2.04, 3.37, 33.25], [4.4, 3.36, 33.26], [3.57, 2.24, 31.23], [2.84, 4.48, 31.2], [1.99, 3.38, 28.96], [4.34, 3.35, 29.34], [2.09, 6.72, 39.43], [1.34, 8.97, 39.43], [0.54, 7.85, 37.36], [2.89, 7.85, 37.36], [2.09, 6.72, 35.29], [1.34, 8.97, 35.29], [0.54, 7.84, 33.26], [2.9, 7.85, 33.27], [2.11, 6.71, 31.26], [1.36, 8.98, 31.26], [0.58, 7.84, 29.33], [2.93, 7.86, 29.36]], "largest_force_eV_per_A": 0.075}, "run_times": ["structure search with the learned potential PET-MAD and D3 (148 atoms): 425 s on 16 vCPUs (AMD EPYC).", "r²SCAN+rVV10 potentials and edges of a bulk crystal in our DFT code (11 atoms): 6 s on 16 vCPUs (AMD EPYC).", "HSE06 band edges of a bulk crystal in our DFT code (11 atoms): 8 s on 16 vCPUs (AMD EPYC).", "r²SCAN+rVV10 relaxation of a slab in our DFT code, 5 runs (60 to 148 atoms): 81 to 3,643 s each on 16 vCPUs (AMD EPYC, Intel Xeon).", "r²SCAN+rVV10 single point of a slab in our DFT code (148 atoms): 409 s on 60 vCPUs (AMD EPYC).", "r²SCAN+rVV10 single point of a slab in our DFT code, 2 runs (60 to 88 atoms): 236 to 363 s each on 16 vCPUs (AMD EPYC, Intel Xeon)."]}